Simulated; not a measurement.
{"formula": "Ba8CaB6N12", "space_group": "Pm-3m", "property": "surface energy and band edges", "of": {"face": "(1 1 1)", "terminations": ["2 N (out of 3 N), with 2 B (out of 3 B) at 0.78 Å, 2 N (out of 3 N) at 1.57 Å and 3 Ba at 1.87 Å beneath it as cut", "N (out of 3 N), with B (out of 3 B) at 0.78 Å, N (out of 3 N) at 1.57 Å and 3 Ba at 1.87 Å beneath it as cut"]}, "method": {"name": "r²SCAN on a slab", "program": "dft"}, "notes": ["The cut isn't flat, but goes round some atoms.", "The cut breaks 16.6 Ba–N (2.77 to 2.97 Å) and 2.8 Ca–N (2.60 Å) bonds per nm², for the two new faces together.", "The slab's two sides differ, so its energy and stress are their means, and any pair of numbers is in the order of the terminations.", "The slab is bare and stoichiometric. A learned potential (PET-OMat) chose its cut.", "The remaining notes are on the crystal's structure and ground state.", "The gap in r²SCAN is typically 20 to 30% too narrow, by our tests."], "caution": "Some of these results are doubtful; see the notes after them.", "values": {"mean_surface_energy_J_per_m2": null, "ionisation_energy_eV": null, "electron_affinity_eV": null}, "structure": {"cell": {"a": 7.914}, "sites": [["Ba", "8g", 0.2613, 0.2613, 0.2613], ["Ca", "1a", 0, 0, 0], ["B", "3c", 0, 0.5, 0.5], ["B", "3d", 0.5, 0, 0], ["N", "6e", 0.3286, 0, 0], ["N", "6f", 0.1691, 0.5, 0.5]], "relaxed_in": "r²SCAN", "starting_structure": "a guess, made by putting other elements into another crystal's structure, and relaxing or resizing it with learned potentials", "slab": {"atoms": 135, "thickness_A": 22.8, "surface_cell": {"a": 11.19, "b": 11.19, "gamma": 60.0}}}, "ground_state": {"method": "r²SCAN", "program": "dft", "energy_above_hull_meV_per_atom": 3, "magnetic_order": "none"}, "notes_on_the_results": {"notes": ["Those differ slightly, which adds to the error of any difference between the runs, and can by itself fail a check.", "As cut, the slab has an electric field inside, from a polar cut or from charge that passes between its sides, and it wasn't relaxed. Another termination of this face needn't have one. Such a field tilts a slab's levels, and makes its energy depend on its thickness. So its figures are unreliable, and none is given as a value."], "on_the_method": {"known_error": "None applies, since it gives no value."}}, "run_times": {"this_property": ["The learned potential PET-OMat, first guess at the structure, which DFT may not use (27 atoms): 10 s on 4 vCPUs (AMD EPYC).", "The learned potential PET-OMat, screening and relaxations of candidate slabs, 7 runs: from 1.9 min (at most 128 atoms, 1 face) to 11 min (at most 128 atoms, 6 faces) on 16 vCPUs, summing to 33 min.", "r²SCAN single point, 22 runs: from 22 s (27 atoms, 441 k-points) to 15 min (162 atoms, 25 k-points, cell with vacuum) on 16 vCPUs (Intel Xeon), summing to 1.7 h.", "r²SCAN single point, 6 runs (27 atoms): from 18 s (24 k-points) to 32 s (32 k-points) on 4 vCPUs (Intel Xeon), summing to 2.6 min.", "r²SCAN single point, 2 runs (81 atoms, cell with vacuum): 2.2 min (9 k-points) and 8.4 min (49 k-points) on 16 vCPUs (Intel Xeon).", "r²SCAN single point with band energies (27 atoms, 3×3×3 k-mesh, bands at 1 k-point): 17 s on 4 vCPUs (Intel Xeon).", "HSE06 single point (27 atoms, 3×3×3 k-mesh): 13 s on 16 vCPUs (Intel Xeon).", "Together these used 39 vCPU-hours.", "These runs were for 9 cuts of its faces together."]}}